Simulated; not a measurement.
{"material": "R-3m Al₄C₃(0001) on R3m InSe(0001)", "family": "junctions of semiconductors and insulators", "design": {"substrate": "InSe R3m", "film": "Al4C3", "fit": 1}, "method": "One abrupt interface between two stoichiometric slabs in vacuum, at 0 K, with the film strained to the substrate. Indices are on the axes of each space group's standard setting. Each crystal was relaxed beforehand in r²SCAN+rVV10 in VASP. The learned potential PET-MAD ranked its faces and endings, and with D3 chose the arrangement, and but for magnetic metals and some other magnets set the film's thinning and inner displacements and each slab's far face, which DFT holds as they are. r²SCAN+rVV10 in our DFT code (PAW, 480 eV, dipole correction) relaxed up to 6 Å on each side of the interface, and the same atoms of each slab alone, for up to three pairs of endings. The values are those of the pair with the highest work of separation less the cost of its two cuts, which is the potential's less what the bare slabs gain in DFT. Band edges are those of the unstrained bulk crystals in HSE06, plus any spin–orbit shift from r²SCAN in VASP, lined up by the atoms' potentials in each slab's middle, and followed to the interface along any field there.", "check_against_measurements": {"summary": "The valence offsets were compared with published measurements on 103 pairs, whatever face was measured, and the conduction offsets on 40, many of them derived from measured gaps. They were 0.91 and 0.93 eV off (root mean square). Half of the valence offsets were within 0.38 eV, but 19 missed by over 1 eV, and the worst by 3.9 eV. Sorted afterwards, those with a face that is said to be made neutral by a partly filled plane, or with a warning of a field, did no better than predicting no change, and those with a gap of over 6 eV were about 1.2 eV off. The work and the dipole are unchecked. About a fifth of the library was added after this comparison: most of its magnets, ordered alloys and semimetals, every crystal of over 24 atoms, and those with Pr, Nd or a noble gas.", "properties": {"valence offset": {"bar": "missed, with a mean error in a change of 0.92 eV, against a bar of 0.35 and 1.76 for predicting no change", "least_change_taken_as_resolved": "0.95 eV"}, "conduction offset": {"bar": "missed, with a mean error in a change of 0.70 eV, against a bar of 0.35 and 1.42 for predicting no change", "least_change_taken_as_resolved": "0.95 eV"}}}, "known_limit": "Our DFT code often warns that a k-mesh, which is shifted off Γ, lacks the crystal's symmetry. For 107 bulk crystals with that warning, the HSE06 gaps were within 0.1 eV of VASP's. Its effect on the slabs is untested.", "warnings": ["Nothing tests how far the two crystals would react in time, or whether this interface could be grown. Other faces, endings or oxygen contents can give very different values."], "substrate": {"formula": "InSe", "space_group": "R3m", "lattice_lengths_A": [4.022, 4.022, 25.297], "face": "(0001)", "cells_in_the_ending": 1, "outer_planes_before_relaxing": "Se, In at 1.3 Å", "on_the_relaxed_bare_face": "each element's outermost atom lies at a depth of 0.0 Å for Se and 1.3 Å for In", "hse06_gap_eV": 1.12, "r2scan_rvv10_gap_without_spin_orbit_coupling_eV": 0.8, "spin_orbit_coupling_included": true, "bare_ionisation_energy_eV": 5.68, "bare_electron_affinity_eV": 4.55}, "film": {"formula": "Al4C3", "space_group": "R-3m", "lattice_lengths_A": [3.33, 3.33, 24.898], "face": "(0001)", "cells_in_the_ending": 1, "outer_planes_before_relaxing": "Al, C at 0.3 Å, Al at 2.2 Å", "on_the_relaxed_bare_face": "each element's outermost atom lies at a depth of 0.0 Å for Al and 0.2 Å for C", "note": "The lattice lengths are the unstrained crystal's, and the bare levels the strained film's.", "hse06_gap_eV": 2.14, "r2scan_rvv10_gap_without_spin_orbit_coupling_eV": 1.67, "spin_orbit_coupling_included": false, "bare_ionisation_energy_eV": 5.36, "bare_electron_affinity_eV": 3.21}, "fit": "4 cells of Al₄C₃(0001) on 3 of InSe(0001), with [11-20] along [10-10], in 42.0 Å² and 120 atoms; the film is strained by +4.6% and +4.6% in the plane and −1.1% along its normal", "values": {"valence_offset_eV": 0.24, "conduction_offset_eV": 1.26, "work_of_separation_J_per_m2": 0.3, "shortest_distance_across_A": 3.32, "interface_dipole_eV": -0.08, "alignment": "staggered (type II), with the lower conduction edge in InSe and the higher valence edge in Al₄C₃"}, "standard_errors": {}, "definitions": {"valence_offset_eV": "The film's valence edge less the substrate's.", "conduction_offset_eV": "The film's conduction edge less the substrate's.", "work_of_separation_J_per_m2": "The energy to part the interface into two relaxed slabs, with the film still strained.", "shortest_distance_across_A": "The shortest distance between an atom of the substrate and one of the film.", "interface_dipole_eV": "How far joining raises the film's levels against the substrate's, from where a common vacuum level puts them."}, "search": ["the learned potential PET-MAD, with D3's dispersion, relaxed 32 placings, and has a work of separation of 0.30 J/m² for this one", "InSe ends, before relaxing and in one cell of its face, in Se, In at 1.3 Å", "Al₄C₃ ends, before relaxing and in one cell of its face, in Al, C at 0.3 Å, Al at 2.2 Å"], "other_endings": [], "bonding": "shortest distance across 3.32 Å (Al–Se, the film's atom first); contacts within 1.17 times their covalent radii and 0.7 Å of both atoms' shortest: none", "structure": {"cell_A": [[0.0, 6.966, 0.0], [-6.033, -3.483, 0.0], [0.0, 0.0, 61.44]], "symbols": "Se In In Se Se In In Se Se In In Se Se In In Se Se In In Se Se In In Se Se In In Se Se In In Se Se In In Se Al C Al C Al C Al Al C Al C Al C Al Al C Al C Al C Al Al C Al C Al C Al Al C Al C Al C Al Al C Al C Al C Al Al C Al C Al C Al Al C Al C Al C Al Al C Al C Al C Al Al C Al C Al C Al Al C Al C Al C Al Al C Al C Al C Al", "substrate_atoms": 36, "positions_from_the_learned_potential_A": [[-2.01, 3.49, 6.76], [-4.02, 2.33, 8.03], [-4.02, 2.32, 10.82], [-0.0, 0.0, 12.09], [-4.02, 2.32, 15.2], [-2.01, 1.16, 16.47], [-2.01, 1.16, 19.26], [-4.02, 2.32, 20.53], [-2.01, 1.16, 23.63], [-4.02, 0.0, 24.9], [-6.02, 3.47, 27.65], [-1.96, 1.15, 28.97], [-4.02, 0.01, 6.76], [-6.03, -1.15, 8.03], [-0.0, 2.32, 10.82], [-2.01, 3.48, 12.09], [-0.0, 2.32, 15.2], [-4.02, -2.32, 16.47], [-4.02, -2.32, 19.26], [0.0, 2.32, 20.53], [-4.02, -2.32, 23.63], [-0.0, 6.97, 24.88], [-2.0, 3.47, 27.68], [-4.03, 4.59, 28.97], [-6.03, -3.48, 6.76], [-2.01, -1.15, 8.03], [-2.01, -1.16, 10.82], [-4.02, 0.0, 12.09], [-2.01, -1.16, 15.2], [-6.03, 1.16, 16.47], [0.0, 4.64, 19.26], [-2.01, -1.16, 20.53], [-0.0, 4.64, 23.63], [-2.01, 3.48, 24.89], [-4.01, -0.01, 27.73], [-0.02, 4.67, 28.98], [-2.99, 1.72, 54.68], [-3.99, -0.02, 54.51], [-3.99, -0.02, 52.57], [-2.98, 1.72, 51.58], [-1.98, -0.02, 50.61], [-1.98, -0.02, 48.7], [-2.98, 1.73, 48.39], [-1.98, -0.01, 46.59], [-2.99, 1.73, 46.27], [-2.98, 1.73, 44.36], [-1.98, -0.02, 43.38], [-0.98, 1.73, 42.41], [-0.97, 1.72, 40.5], [-1.98, -0.02, 40.18], [-0.97, 5.21, 38.38], [-1.98, -0.01, 38.07], [-1.98, -0.01, 36.16], [-3.99, -0.02, 35.18], [-2.99, 1.74, 34.2], [-3.0, 1.74, 32.26], [-3.99, 3.49, 32.03], [-2.99, 5.21, 54.68], [-3.99, 3.47, 54.51], [-3.99, 3.46, 52.57], [-2.98, 5.21, 51.58], [-1.98, 3.46, 50.61], [-1.98, 3.47, 48.7], [-2.98, 5.21, 48.39], [-1.98, 3.47, 46.59], [-2.99, 5.21, 46.27], [-2.98, 5.21, 44.36], [-1.98, 3.47, 43.38], [-0.98, 5.21, 42.41], [-0.97, 5.21, 40.5], [-1.98, 3.47, 40.18], [-0.97, 1.73, 38.38], [-1.98, 3.47, 38.07], [-1.98, 3.47, 36.16], [-3.99, 3.47, 35.19], [-2.96, 5.2, 34.2], [-2.97, 5.21, 32.26], [-3.99, -0.02, 32.1], [-6.0, -0.02, 54.68], [-0.98, 1.72, 54.51], [-0.97, 1.72, 52.57], [-6.0, -0.02, 51.58], [-5.0, -1.76, 50.61], [-5.0, -1.76, 48.7], [-6.0, -0.02, 48.39], [-5.0, -1.76, 46.59], [-6.0, -0.01, 46.27], [-6.0, -0.02, 44.36], [-5.0, -1.76, 43.38], [-3.99, -0.02, 42.41], [-3.99, -0.02, 40.5], [-5.0, -1.76, 40.18], [-3.99, 3.47, 38.38], [-5.0, -1.76, 38.07], [-4.99, -1.76, 36.15], [-0.98, 1.72, 35.19], [-6.01, -0.03, 34.2], [-6.0, -0.04, 32.26], [-0.96, 5.2, 32.03], [-6.0, 3.47, 54.68], [-0.98, 5.21, 54.51], [-0.97, 5.21, 52.57], [-6.0, 3.47, 51.58], [-5.0, 1.72, 50.61], [-5.0, 1.72, 48.7], [-6.0, 3.47, 48.39], [-5.0, 1.73, 46.59], [-6.0, 3.47, 46.27], [-6.0, 3.47, 44.36], [-5.0, 1.73, 43.38], [-3.99, 3.47, 42.41], [-3.99, 3.47, 40.5], [-5.0, 1.73, 40.18], [-3.99, -0.01, 38.38], [-5.0, 1.73, 38.07], [-5.0, 1.72, 36.16], [-0.97, 5.21, 35.19], [-6.0, 3.47, 34.19], [-6.0, 3.47, 32.25], [-0.99, 1.71, 32.04]], "relaxed_positions_A": [[-2.01, 3.49, 6.76], [-4.02, 2.33, 8.03], [-4.02, 2.32, 10.82], [0.0, 0.0, 12.09], [-4.02, 2.32, 15.2], [-2.01, 1.16, 16.47], [-2.01, 1.16, 19.26], [-4.02, 2.32, 20.53], [-2.01, 1.16, 23.63], [-4.02, -0.0, 24.9], [-6.03, 3.48, 27.65], [-1.98, 1.15, 28.95], [-4.02, 0.01, 6.76], [-6.03, -1.15, 8.03], [0.0, 2.32, 10.82], [-2.01, 3.48, 12.09], [0.0, 2.32, 15.2], [-4.02, -2.32, 16.47], [-4.02, -2.32, 19.26], [0.0, 2.32, 20.53], [-4.02, -2.32, 23.63], [0.0, 6.97, 24.88], [-2.01, 3.48, 27.68], [-4.03, 4.62, 28.95], [-6.03, -3.48, 6.76], [-2.01, -1.15, 8.03], [-2.01, -1.16, 10.82], [-4.02, 0.0, 12.09], [-2.01, -1.16, 15.2], [-6.03, 1.16, 16.47], [0.0, 4.64, 19.26], [-2.01, -1.16, 20.53], [0.0, 4.64, 23.63], [-2.01, 3.48, 24.9], [-4.02, -0.01, 27.7], [-0.01, 4.66, 28.95], [-2.99, 1.72, 54.7], [-3.99, -0.02, 54.53], [-3.99, -0.02, 52.58], [-2.98, 1.72, 51.6], [-1.98, -0.02, 50.63], [-1.98, -0.02, 48.72], [-2.98, 1.72, 48.4], [-1.98, -0.02, 46.61], [-2.98, 1.72, 46.29], [-2.98, 1.72, 44.38], [-1.98, -0.02, 43.4], [-0.97, 1.72, 42.42], [-0.97, 1.72, 40.51], [-1.98, -0.02, 40.2], [-0.97, 5.21, 38.4], [-1.98, -0.02, 38.08], [-1.98, -0.01, 36.18], [-3.99, -0.02, 35.2], [-2.99, 1.74, 34.21], [-3.0, 1.73, 32.28], [-3.99, 3.48, 32.08], [-2.99, 5.21, 54.7], [-3.99, 3.46, 54.53], [-3.99, 3.46, 52.58], [-2.98, 5.2, 51.6], [-1.98, 3.46, 50.63], [-1.98, 3.46, 48.72], [-2.98, 5.21, 48.4], [-1.98, 3.47, 46.61], [-2.98, 5.21, 46.29], [-2.98, 5.21, 44.38], [-1.98, 3.46, 43.4], [-0.97, 5.21, 42.42], [-0.97, 5.21, 40.51], [-1.98, 3.46, 40.2], [-0.97, 1.72, 38.4], [-1.98, 3.47, 38.08], [-1.98, 3.47, 36.18], [-3.99, 3.47, 35.2], [-2.97, 5.21, 34.21], [-2.97, 5.21, 32.28], [-3.99, -0.02, 32.12], [-6.0, -0.02, 54.7], [-0.97, 1.72, 54.53], [-0.97, 1.72, 52.58], [-6.0, -0.02, 51.6], [-4.99, -1.76, 50.63], [-5.0, -1.76, 48.72], [-6.0, -0.02, 48.4], [-5.0, -1.76, 46.61], [-6.0, -0.02, 46.29], [-6.0, -0.02, 44.38], [-5.0, -1.76, 43.4], [-3.99, -0.02, 42.42], [-3.99, -0.02, 40.51], [-5.0, -1.76, 40.2], [-3.99, 3.47, 38.4], [-5.0, -1.76, 38.08], [-4.99, -1.76, 36.17], [-0.98, 1.72, 35.2], [-6.01, -0.03, 34.21], [-6.0, -0.03, 32.28], [-0.96, 5.2, 32.08], [-6.0, 3.46, 54.7], [-0.97, 5.2, 54.53], [-0.97, 5.2, 52.58], [-6.0, 3.46, 51.6], [-4.99, 1.72, 50.63], [-5.0, 1.72, 48.72], [-6.0, 3.46, 48.4], [-5.0, 1.72, 46.61], [-6.0, 3.47, 46.29], [-6.0, 3.46, 44.38], [-5.0, 1.72, 43.4], [-3.99, 3.46, 42.42], [-3.99, 3.46, 40.51], [-5.0, 1.72, 40.2], [-3.99, -0.02, 38.4], [-5.0, 1.72, 38.08], [-5.0, 1.72, 36.17], [-0.97, 5.21, 35.2], [-6.0, 3.47, 34.2], [-6.0, 3.47, 32.26], [-0.98, 1.72, 32.08]], "largest_force_eV_per_A": 0.05}, "run_times": ["structure search with the learned potential PET-MAD and D3 (120 atoms): 240 s on 16 vCPUs (AMD EPYC).", "r²SCAN+rVV10 potentials and edges of a bulk crystal in our DFT code, 2 runs (4 to 7 atoms): 5 to 8 s each on 16 vCPUs (AMD EPYC, Intel Xeon).", "HSE06 band edges of a bulk crystal in our DFT code, 2 runs (4 to 7 atoms): 13 to 17 s each on 16 vCPUs (AMD EPYC).", "r²SCAN+rVV10 relaxation of a slab in our DFT code, 3 runs (36 to 120 atoms): 32 to 402 s each on 16 vCPUs (AMD EPYC, Intel Xeon).", "r²SCAN+rVV10 single point of a slab in our DFT code, 3 runs (36 to 120 atoms): 23 to 203 s each on 16 vCPUs (AMD EPYC, Intel Xeon)."]}